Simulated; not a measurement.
{"series": "Diffusion of Co along grain boundaries of Ru (hcp)", "what_changes": "the boundary", "about": "These values are gathered from the members' own records, and the series may have further members that aren't given here. A pair of members is compared in the methods that have both. The methods disagree on it if two put it in opposite orders, each by more than any stated margin, and it's otherwise too close to tell if one is within that margin. Signs are counted likewise. A percentage is null where the mean size is within the margin. Agreement between methods doesn't show that they're right.", "quantities": [{"quantity": "activation energy in the easiest direction, in eV", "methods_and_checks": ["r²SCAN forms and saddles in the DFT code, from a learned potential's search, with the other methods as single points on those structures, scaled to their own lattices. They're at 0 K, with one defect in a small periodic cell. Each activation energy counts from the lowest state in its own cell, so a boundary that binds the mover can have a higher one than the crystal and still carry more. H, B, C, N and O were made to travel only as interstitials. This sort missed its lab check, of activation energies in metals. Differences between guests in one metal were off by 0.41 eV, or 148% of their measured size. Differences between metals' self-diffusion were off by 0.50 eV, or 54% of their measured size. Most guests' measurements are of the triple product, which includes segregation, and were compared with the route's top over the guest in the perfect crystal. The median of three of our higher-energy boundaries stood for a polycrystal. Each was taken in its easiest direction, though a real polycrystal needs the harder ones too."], "members": [{"member": "Σ13 (31-40)[0001] symmetric tilt boundary", "r²SCAN": 2.74, "PBEsol": 2.96, "RPBE": 2.58}, {"member": "(10-11)[1-210] symmetric tilt boundary", "r²SCAN": 3.92, "PBEsol": 4.27, "RPBE": 3.73}, {"member": "(11-22)[1-100] symmetric tilt boundary", "r²SCAN": 3.53, "PBEsol": 3.82, "RPBE": 3.32}, {"member": "(10-13)[1-210] symmetric tilt boundary", "r²SCAN": 3.08, "PBEsol": 3.31, "RPBE": 2.91}, {"member": "(10-12)[1-210] symmetric tilt boundary", "r²SCAN": 3.83, "PBEsol": 4.06, "RPBE": 3.64}, {"member": "(11-21)[1-100] symmetric tilt boundary", "r²SCAN": 3.2, "PBEsol": 3.68, "RPBE": 3.14}, {"member": "(20-21)[1-210] symmetric tilt boundary", "r²SCAN": 3.14, "PBEsol": 3.55, "RPBE": 3.02}, {"member": "Σ7 (0001) twist boundary", "r²SCAN": 3.45, "PBEsol": 3.76, "RPBE": 3.25}, {"member": "Σ7 (21-30)[0001] symmetric tilt boundary", "note": "For Co as an interstitial, or on a site beside an interstitial Ru atom, at the boundary: its highest hop along [0001] moves 3 atoms at once, by 6.3 Å in all, in a cell only 8.3 Å wide, so its barrier may depend on that width.", "r²SCAN": 2.15, "PBEsol": 2.27, "RPBE": 1.99}, {"member": "(11-23)[1-100] symmetric tilt boundary", "r²SCAN": 1.68, "PBEsol": 1.72, "RPBE": 1.54}, {"member": "(21-31) twin boundary", "r²SCAN": 2.28, "PBEsol": 2.5, "RPBE": 2.18}, {"member": "(11-24)[1-100] symmetric tilt boundary", "r²SCAN": 2.23, "PBEsol": 2.4, "RPBE": 2.1}], "agreement": {"margin": 0.05, "PBEsol against r²SCAN": {"on_each_member's_sign": {"agree": 12, "disagree": 0}, "on_each_pair's_order": {"agree": 65, "disagree": 0, "too_close_to_tell": 1}, "mean_difference": 0.256, "mean_absolute_difference_as_percent_of_the_mean_size": 8.7, "mean_absolute_difference_in_changes_between_members_as_percent_of_their_mean_size": 16.7}, "RPBE against r²SCAN": {"on_each_member's_sign": {"agree": 12, "disagree": 0}, "on_each_pair's_order": {"agree": 65, "disagree": 0, "too_close_to_tell": 1}, "mean_difference": -0.152, "mean_absolute_difference_as_percent_of_the_mean_size": 5.2, "mean_absolute_difference_in_changes_between_members_as_percent_of_their_mean_size": 6.1}}}, {"quantity": "segregation energy of the lowest state, in eV (negative where it's bound)", "methods_and_checks": ["r²SCAN forms and saddles in the DFT code, from a learned potential's search, with the other methods as single points on those structures, scaled to their own lattices. They're at 0 K, with one defect in a small periodic cell. Each activation energy counts from the lowest state in its own cell, so a boundary that binds the mover can have a higher one than the crystal and still carry more. H, B, C, N and O were made to travel only as interstitials. This sort missed its lab check, of activation energies in metals. Differences between guests in one metal were off by 0.41 eV, or 148% of their measured size. Differences between metals' self-diffusion were off by 0.50 eV, or 54% of their measured size. Most guests' measurements are of the triple product, which includes segregation, and were compared with the route's top over the guest in the perfect crystal. The median of three of our higher-energy boundaries stood for a polycrystal. Each was taken in its easiest direction, though a real polycrystal needs the harder ones too."], "members": [{"member": "Σ13 (31-40)[0001] symmetric tilt boundary", "r²SCAN": -0.63, "PBEsol": -0.5, "RPBE": -0.45}, {"member": "(10-11)[1-210] symmetric tilt boundary", "r²SCAN": -0.43, "PBEsol": -0.44, "RPBE": -0.37}, {"member": "(11-22)[1-100] symmetric tilt boundary", "r²SCAN": -0.16, "PBEsol": -0.1, "RPBE": -0.1}, {"member": "(10-13)[1-210] symmetric tilt boundary", "r²SCAN": -0.36, "PBEsol": -0.27, "RPBE": -0.26}, {"member": "(10-12)[1-210] symmetric tilt boundary", "r²SCAN": -0.55, "PBEsol": -0.55, "RPBE": -0.46}, {"member": "(11-21)[1-100] symmetric tilt boundary", "r²SCAN": -0.39, "PBEsol": -0.25, "RPBE": -0.24}, {"member": "(20-21)[1-210] symmetric tilt boundary", "r²SCAN": -0.33, "PBEsol": -0.34, "RPBE": -0.28}, {"member": "Σ7 (0001) twist boundary", "r²SCAN": -0.33, "PBEsol": -0.19, "RPBE": -0.21}, {"member": "Σ7 (21-30)[0001] symmetric tilt boundary", "note": "For Co as an interstitial, or on a site beside an interstitial Ru atom, at the boundary: its highest hop along [0001] moves 3 atoms at once, by 6.3 Å in all, in a cell only 8.3 Å wide, so its barrier may depend on that width.", "r²SCAN": -0.58, "PBEsol": -0.46, "RPBE": -0.42}, {"member": "(11-23)[1-100] symmetric tilt boundary", "r²SCAN": -0.38, "PBEsol": -0.25, "RPBE": -0.24}, {"member": "(21-31) twin boundary", "r²SCAN": -0.5, "PBEsol": -0.5, "RPBE": -0.42}, {"member": "(11-24)[1-100] symmetric tilt boundary", "r²SCAN": -0.41, "PBEsol": -0.36, "RPBE": -0.3}], "agreement": {"margin": 0.05, "PBEsol against r²SCAN": {"on_each_member's_sign": {"agree": 12, "disagree": 0}, "on_each_pair's_order": {"agree": 43, "disagree": 1, "too_close_to_tell": 22}, "mean_difference": 0.07, "mean_absolute_difference_as_percent_of_the_mean_size": 17.4, "mean_absolute_difference_in_changes_between_members_as_percent_of_their_mean_size": 48.8}, "RPBE against r²SCAN": {"on_each_member's_sign": {"agree": 12, "disagree": 0}, "on_each_pair's_order": {"agree": 41, "disagree": 0, "too_close_to_tell": 25}, "mean_difference": 0.108, "mean_absolute_difference_as_percent_of_the_mean_size": 25.7, "mean_absolute_difference_in_changes_between_members_as_percent_of_their_mean_size": 34.2}}}, {"quantity": "activation energy in the easiest direction less the perfect crystal's, in eV", "methods_and_checks": ["r²SCAN forms and saddles in the DFT code, from a learned potential's search, with the other methods as single points on those structures, scaled to their own lattices. They're at 0 K, with one defect in a small periodic cell. Each activation energy counts from the lowest state in its own cell, so a boundary that binds the mover can have a higher one than the crystal and still carry more. H, B, C, N and O were made to travel only as interstitials. This sort missed its lab check, of activation energies in metals. Differences between guests in one metal were off by 0.41 eV, or 148% of their measured size. Differences between metals' self-diffusion were off by 0.50 eV, or 54% of their measured size. Most guests' measurements are of the triple product, which includes segregation, and were compared with the route's top over the guest in the perfect crystal. The median of three of our higher-energy boundaries stood for a polycrystal. Each was taken in its easiest direction, though a real polycrystal needs the harder ones too."], "members": [{"member": "Σ13 (31-40)[0001] symmetric tilt boundary", "r²SCAN": -2.07, "PBEsol": -2.23, "RPBE": -2.0}, {"member": "(10-11)[1-210] symmetric tilt boundary", "r²SCAN": -0.88, "PBEsol": -0.92, "RPBE": -0.85}, {"member": "(11-22)[1-100] symmetric tilt boundary", "r²SCAN": -1.27, "PBEsol": -1.37, "RPBE": -1.26}, {"member": "(10-13)[1-210] symmetric tilt boundary", "r²SCAN": -1.72, "PBEsol": -1.88, "RPBE": -1.68}, {"member": "(10-12)[1-210] symmetric tilt boundary", "r²SCAN": -0.97, "PBEsol": -1.13, "RPBE": -0.94}, {"member": "(11-21)[1-100] symmetric tilt boundary", "r²SCAN": -1.6, "PBEsol": -1.52, "RPBE": -1.45}, {"member": "(20-21)[1-210] symmetric tilt boundary", "r²SCAN": -1.66, "PBEsol": -1.64, "RPBE": -1.56}, {"member": "Σ7 (0001) twist boundary", "r²SCAN": -1.35, "PBEsol": -1.43, "RPBE": -1.33}, {"member": "Σ7 (21-30)[0001] symmetric tilt boundary", "note": "For Co as an interstitial, or on a site beside an interstitial Ru atom, at the boundary: its highest hop along [0001] moves 3 atoms at once, by 6.3 Å in all, in a cell only 8.3 Å wide, so its barrier may depend on that width.", "r²SCAN": -2.66, "PBEsol": -2.93, "RPBE": -2.59}, {"member": "(11-23)[1-100] symmetric tilt boundary", "r²SCAN": -3.12, "PBEsol": -3.47, "RPBE": -3.04}, {"member": "(21-31) twin boundary", "r²SCAN": -2.52, "PBEsol": -2.69, "RPBE": -2.4}, {"member": "(11-24)[1-100] symmetric tilt boundary", "r²SCAN": -2.57, "PBEsol": -2.79, "RPBE": -2.49}], "agreement": {"margin": 0.05, "PBEsol against r²SCAN": {"on_each_member's_sign": {"agree": 12, "disagree": 0}, "on_each_pair's_order": {"agree": 65, "disagree": 0, "too_close_to_tell": 1}, "mean_difference": -0.134, "mean_absolute_difference_as_percent_of_the_mean_size": 8.1, "mean_absolute_difference_in_changes_between_members_as_percent_of_their_mean_size": 16.4}, "RPBE against r²SCAN": {"on_each_member's_sign": {"agree": 12, "disagree": 0}, "on_each_pair's_order": {"agree": 65, "disagree": 0, "too_close_to_tell": 1}, "mean_difference": 0.0667, "mean_absolute_difference_as_percent_of_the_mean_size": 3.6, "mean_absolute_difference_in_changes_between_members_as_percent_of_their_mean_size": 5.9}}}, {"quantity": "activation energy of that mover's dilute flux in the easiest direction less the perfect crystal's, in eV (with the segregation energy counted)", "methods_and_checks": ["r²SCAN forms and saddles in the DFT code, from a learned potential's search, with the other methods as single points on those structures, scaled to their own lattices. They're at 0 K, with one defect in a small periodic cell. Each activation energy counts from the lowest state in its own cell, so a boundary that binds the mover can have a higher one than the crystal and still carry more. H, B, C, N and O were made to travel only as interstitials. This sort missed its lab check, of activation energies in metals. Differences between guests in one metal were off by 0.41 eV, or 148% of their measured size. Differences between metals' self-diffusion were off by 0.50 eV, or 54% of their measured size. Most guests' measurements are of the triple product, which includes segregation, and were compared with the route's top over the guest in the perfect crystal. The median of three of our higher-energy boundaries stood for a polycrystal. Each was taken in its easiest direction, though a real polycrystal needs the harder ones too."], "members": [{"member": "Σ13 (31-40)[0001] symmetric tilt boundary", "r²SCAN": -2.7, "PBEsol": -2.73, "RPBE": -2.45}, {"member": "(10-11)[1-210] symmetric tilt boundary", "r²SCAN": -1.3, "PBEsol": -1.36, "RPBE": -1.22}, {"member": "(11-22)[1-100] symmetric tilt boundary", "r²SCAN": -1.43, "PBEsol": -1.47, "RPBE": -1.36}, {"member": "(10-13)[1-210] symmetric tilt boundary", "r²SCAN": -2.08, "PBEsol": -2.16, "RPBE": -1.94}, {"member": "(10-12)[1-210] symmetric tilt boundary", "r²SCAN": -1.52, "PBEsol": -1.68, "RPBE": -1.4}, {"member": "(11-21)[1-100] symmetric tilt boundary", "r²SCAN": -1.99, "PBEsol": -1.76, "RPBE": -1.69}, {"member": "(20-21)[1-210] symmetric tilt boundary", "r²SCAN": -1.99, "PBEsol": -1.98, "RPBE": -1.85}, {"member": "Σ7 (0001) twist boundary", "r²SCAN": -1.68, "PBEsol": -1.62, "RPBE": -1.53}, {"member": "Σ7 (21-30)[0001] symmetric tilt boundary", "note": "For Co as an interstitial, or on a site beside an interstitial Ru atom, at the boundary: its highest hop along [0001] moves 3 atoms at once, by 6.3 Å in all, in a cell only 8.3 Å wide, so its barrier may depend on that width.", "r²SCAN": -3.23, "PBEsol": -3.38, "RPBE": -3.01}, {"member": "(11-23)[1-100] symmetric tilt boundary", "r²SCAN": -3.49, "PBEsol": -3.72, "RPBE": -3.29}, {"member": "(21-31) twin boundary", "r²SCAN": -3.02, "PBEsol": -3.19, "RPBE": -2.83}, {"member": "(11-24)[1-100] symmetric tilt boundary", "r²SCAN": -2.98, "PBEsol": -3.15, "RPBE": -2.79}], "agreement": {"margin": 0.05, "PBEsol against r²SCAN": {"on_each_member's_sign": {"agree": 12, "disagree": 0}, "on_each_pair's_order": {"agree": 63, "disagree": 1, "too_close_to_tell": 2}, "mean_difference": -0.0658, "mean_absolute_difference_as_percent_of_the_mean_size": 5.1, "mean_absolute_difference_in_changes_between_members_as_percent_of_their_mean_size": 15.8}, "RPBE against r²SCAN": {"on_each_member's_sign": {"agree": 12, "disagree": 0}, "on_each_pair's_order": {"agree": 63, "disagree": 0, "too_close_to_tell": 3}, "mean_difference": 0.171, "mean_absolute_difference_as_percent_of_the_mean_size": 7.5, "mean_absolute_difference_in_changes_between_members_as_percent_of_their_mean_size": 8.8}}}]}